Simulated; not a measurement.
{"formula": "Ba2DyAg5S6", "space_group": "C2/m", "property": "band gap", "method": {"name": "HSE06, without phonons or spin–orbit coupling", "program": "our DFT code", "known_error": "In our tests on 80 compounds of Cu or Ag, HSE06 missed the measured gap by 0.35 eV on average, and was usually too narrow."}, "notes": ["Real 4f levels can lie within the gap, and absorb light below it.", "Coordinates of k are in the reciprocal axes of the conventional cell.", "The remaining notes are on the crystal's structure and ground state.", "Dy is calculated as trivalent, with its 4f electrons held in the core, so their moment and levels are left out. Its PAW file is pslibrary's, regenerated with an added f projector that was set by agreement with VASP."], "values": {"band_gap_eV": 2.22, "gap_type": "indirect", "valence_top_at": "Γ", "conduction_bottom_at": "zone-boundary point k = (1, 0, −0.5)", "least_direct_gap_eV": 2.43, "least_direct_gap_at": "zone-boundary point k = (1, 0, −0.5)"}, "structure": {"cell": {"a": 13.952, "b": 4.179, "c": 11.209, "beta": 95.12}, "sites": [["Ag", "2a", 0, 0, 0], ["Ag", "4i", 0.0186, 0, 0.2526], ["Ag", "4i", 0.3558, 0, 0.0423], ["Ba", "4i", 0.2537, 0, 0.7035], ["Dy", "2d", 0, 0.5, 0.5], ["S", "4i", 0.1251, 0, 0.453], ["S", "4i", 0.1585, 0, 0.1008], ["S", "4i", 0.4126, 0, 0.2677]], "relaxed_in": "r²SCAN", "starting_structure": "a guess, made by putting other elements into another crystal's structure, and relaxing or resizing it with learned potentials"}, "ground_state": {"method": "r²SCAN", "program": "our DFT code", "energy_above_hull_meV_per_atom": 0, "band_gap_eV": 1.62, "magnetic_order_without_4f_moments": "none"}, "run_times": {"this_property": ["Our DFT code, HSE06 single point with band energies (14 atoms, 36 k-points, bands at 3 k-points): 3.0 min on 16 vCPUs (Intel Xeon)."]}}